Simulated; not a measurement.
{"material": "R-3m GeSb₂Te₄(0001) on P-3m1 HfS₂(0001)", "family": "junctions of semiconductors and insulators", "design": {"substrate": "HfS2", "film": "GeSb2Te4", "fit": 1}, "method": "One abrupt interface between two stoichiometric slabs in vacuum, at 0 K, with the film strained to the substrate. Indices are on the axes of each space group's standard setting. Each crystal was relaxed beforehand in r²SCAN+rVV10 in VASP. The learned potential PET-MAD ranked its faces and endings, and with D3 chose the arrangement, and but for magnetic metals and some other magnets set the film's thinning and inner displacements and each slab's far face, which DFT holds as they are. r²SCAN+rVV10 in our DFT code (PAW, 480 eV, dipole correction) relaxed up to 6 Å on each side of the interface, and the same atoms of each slab alone, for up to three pairs of endings. The values are those of the pair with the highest work of separation less the cost of its two cuts, which is the potential's less what the bare slabs gain in DFT. Band edges are those of the unstrained bulk crystals in HSE06, plus any spin–orbit shift, lined up by the atoms' potentials in each slab's middle, and followed to the interface along any field there. The spin–orbit shifts of GeSb₂Te₄ are HSE06's own, on that build. They're how far the whole zone's edges move, against the mean potential, when the coupling is turned on. The spin–orbit shifts of HfS₂ are from r²SCAN in VASP.", "check_against_measurements": {"summary": "The valence offsets were compared with published measurements on 103 pairs, whatever face was measured, and the conduction offsets on 40, many of them derived from measured gaps. They were 0.91 and 0.93 eV off (root mean square). Half of the valence offsets were within 0.38 eV, but 19 missed by over 1 eV, and the worst by 3.9 eV. Sorted afterwards, those with a face that is said to be made neutral by a partly filled plane, or with a warning of a field, did no better than predicting no change, and those with a gap of over 6 eV were about 1.2 eV off. The work and the dipole are unchecked. About a fifth of the library was added after this comparison: most of its magnets, ordered alloys and semimetals, every crystal of over 24 atoms, and those with Pr, Nd or a noble gas.", "properties": {"valence offset": {"bar": "missed, with a mean error in a change of 0.92 eV, against a bar of 0.35 and 1.76 for predicting no change", "least_change_taken_as_resolved": "0.95 eV"}, "conduction offset": {"bar": "missed, with a mean error in a change of 0.70 eV, against a bar of 0.35 and 1.42 for predicting no change", "least_change_taken_as_resolved": "0.95 eV"}}}, "known_limit": "Our DFT code often warns that a k-mesh, which is shifted off Γ, lacks the crystal's symmetry. For 107 bulk crystals with that warning, the HSE06 gaps were within 0.1 eV of VASP's. Its effect on the slabs is untested.", "warnings": ["GeSb₂Te₄ is a small ordered cell, which stands for a crystal whose mixed atoms are usually disordered. Its gap and band edges may differ from a random one's by a few tenths of an eV.", "Nothing tests how far the two crystals would react in time, or whether this interface could be grown. Other faces, endings or oxygen contents can give very different values."], "caution": "Some of these results are doubtful; see the notes after them.", "substrate": {"formula": "HfS2", "space_group": "P-3m1", "lattice_lengths_A": [3.63, 3.63, 5.885], "face": "(0001)", "cells_in_the_ending": 1, "outer_planes_before_relaxing": "S, Hf at 1.4 Å, S at 2.9 Å", "on_the_relaxed_bare_face": "each element's outermost atom lies at a depth of 0.0 Å for S and 1.4 Å for Hf", "hse06_gap_eV": 1.85, "r2scan_rvv10_gap_without_spin_orbit_coupling_eV": 1.33, "spin_orbit_coupling_included": true, "bare_ionisation_energy_eV": 6.81, "bare_electron_affinity_eV": 4.96}, "film": {"formula": "GeSb2Te4", "space_group": "R-3m", "lattice_lengths_A": [4.26, 4.26, 41.25], "face": "(0001)", "cells_in_the_ending": 1, "outer_planes_before_relaxing": "Te, Sb at 1.7 Å", "on_the_relaxed_bare_face": "each element's outermost atom lies at a depth of 0.0 Å for Te, 1.7 Å for Sb and 5.5 Å for Ge", "note": "The lattice lengths are the unstrained crystal's, and the bare levels the strained film's.", "hse06_gap_eV": 0.12, "r2scan_rvv10_gap_without_spin_orbit_coupling_eV": 0.31, "spin_orbit_coupling_included": true, "bare_ionisation_energy_eV": 4.49, "bare_electron_affinity_eV": 4.37}, "fit": "3 cells of GeSb₂Te₄(0001) on 4 of HfS₂(0001), with [1-100] along [11-20], in 45.6 Å² and 90 atoms; the film is strained by −1.6% and −1.6% in the plane and +1.8% along its normal", "values": {"valence_offset_eV": 1.68, "conduction_offset_eV": -0.04, "work_of_separation_J_per_m2": 0.26, "shortest_distance_across_A": 3.55, "interface_dipole_eV": -0.63, "alignment": "between types I and II, as the two conduction edges are nearly level"}, "standard_errors": {"valence_offset_eV": 0.2, "conduction_offset_eV": 0.2, "interface_dipole_eV": 0.2}, "definitions": {"valence_offset_eV": "The film's valence edge less the substrate's.", "conduction_offset_eV": "The film's conduction edge less the substrate's.", "work_of_separation_J_per_m2": "The energy to part the interface into two relaxed slabs, with the film still strained.", "shortest_distance_across_A": "The shortest distance between an atom of the substrate and one of the film.", "interface_dipole_eV": "How far joining raises the film's levels against the substrate's, from where a common vacuum level puts them.", "standard_errors": "Rough allowances for tied endings, a field in a slab, charge in r²SCAN's bands or a semimetal's gap on the k-mesh. They aren't statistical, and leave out the method's own error."}, "search": ["the learned potential PET-MAD, with D3's dispersion, relaxed 32 placings, and has a work of separation of 0.30 J/m² for this one", "HfS₂ ends, before relaxing and in one cell of its face, in S, Hf at 1.4 Å, S at 2.9 Å", "GeSb₂Te₄ ends, before relaxing and in one cell of its face, in Te, Sb at 1.7 Å"], "other_endings": [], "bonding": "shortest distance across 3.55 Å (Te–S, the film's atom first); contacts within 1.17 times their covalent radii and 0.7 Å of both atoms' shortest: none", "structure": {"cell_A": [[7.26, 0.0, 0.0], [-3.63, 6.287, 0.0], [0.0, 0.0, 64.0]], "symbols": "S Hf S S Hf S S Hf S S Hf S S Hf S S Hf S S Hf S S Hf S S Hf S S Hf S S Hf S S Hf S S Hf S S Hf S S Hf S S Hf S Te Sb Te Ge Te Sb Te Te Sb Te Ge Te Sb Te Te Sb Te Ge Te Sb Te Te Sb Te Ge Te Sb Te Te Sb Te Ge Te Sb Te Te Sb Te Ge Te Sb Te", "substrate_atoms": 48, "positions_from_the_learned_potential_A": [[1.81, 1.04, 7.62], [3.62, 6.27, 9.05], [-0.0, 2.09, 10.49], [1.81, 1.05, 13.5], [0.0, 0.0, 14.93], [-0.0, 2.1, 16.37], [1.81, 1.05, 19.38], [0.0, 0.0, 20.82], [-0.0, 2.1, 22.25], [1.82, 1.05, 25.25], [0.01, 0.01, 26.68], [-0.01, 2.1, 28.12], [-0.0, 4.18, 7.62], [5.44, 3.13, 9.05], [-1.82, 5.23, 10.49], [-0.0, 4.19, 13.5], [5.44, 3.14, 14.93], [-1.81, 5.24, 16.37], [-0.0, 4.19, 19.38], [5.44, 3.14, 20.82], [-1.81, 5.24, 22.25], [0.0, 4.2, 25.26], [-1.81, 3.15, 26.68], [-1.8, 5.25, 28.12], [5.44, 1.04, 7.62], [-0.01, 6.27, 9.05], [3.63, 2.09, 10.49], [5.44, 1.05, 13.5], [3.63, 0.0, 14.93], [3.63, 2.1, 16.37], [5.44, 1.05, 19.38], [3.63, 0.0, 20.82], [3.63, 2.1, 22.25], [5.45, 1.06, 25.25], [3.64, 0.01, 26.68], [3.64, 2.1, 28.13], [3.63, 4.18, 7.62], [1.81, 3.13, 9.05], [1.81, 5.23, 10.49], [3.63, 4.19, 13.5], [1.81, 3.14, 14.93], [1.81, 5.24, 16.37], [3.63, 4.19, 19.38], [1.81, 3.14, 20.82], [1.81, 5.24, 22.25], [3.64, 4.19, 25.25], [1.82, 3.14, 26.67], [1.83, 5.23, 28.11], [-1.17, 6.01, 56.38], [1.25, 1.82, 54.66], [3.67, 1.82, 52.61], [-1.17, 6.01, 50.93], [1.25, 1.82, 49.22], [3.67, 6.02, 47.18], [-1.17, 6.01, 45.45], [1.25, 1.82, 42.43], [3.67, 1.82, 40.7], [-1.17, 6.01, 38.66], [1.25, 1.82, 36.94], [3.67, 6.01, 35.28], [-1.17, 6.01, 33.21], [1.26, 1.82, 31.5], [6.09, 1.82, 56.38], [4.88, 3.92, 54.66], [0.04, 3.92, 52.61], [6.09, 1.82, 50.93], [4.88, 3.92, 49.22], [3.67, 1.82, 47.18], [6.09, 1.82, 45.45], [4.88, 3.91, 42.43], [0.04, 3.92, 40.7], [6.09, 1.82, 38.66], [4.88, 3.92, 36.94], [3.67, 1.83, 35.27], [6.09, 1.82, 33.21], [4.89, 3.91, 31.49], [2.46, 3.91, 56.38], [1.25, 6.01, 54.66], [3.67, 6.01, 52.61], [2.46, 3.92, 50.93], [1.25, 6.01, 49.22], [0.04, 3.92, 47.18], [2.46, 3.92, 45.45], [1.25, 6.01, 42.43], [3.67, 6.01, 40.7], [2.46, 3.92, 38.66], [1.25, 6.01, 36.94], [0.04, 3.92, 35.28], [2.47, 3.92, 33.21], [1.24, 6.03, 31.5]], "relaxed_positions_A": [[1.81, 1.04, 7.62], [3.62, 6.27, 9.05], [-0.0, 2.09, 10.49], [1.81, 1.05, 13.5], [0.0, 0.0, 14.93], [0.0, 2.1, 16.37], [1.81, 1.05, 19.38], [0.0, 0.0, 20.82], [0.0, 2.1, 22.25], [1.82, 1.05, 25.24], [0.0, -0.0, 26.67], [-0.01, 2.09, 28.12], [-0.0, 4.18, 7.62], [5.44, 3.13, 9.05], [-1.82, 5.23, 10.49], [0.0, 4.19, 13.5], [5.44, 3.14, 14.93], [-1.81, 5.24, 16.37], [0.0, 4.19, 19.38], [5.44, 3.14, 20.82], [-1.81, 5.24, 22.25], [0.0, 4.19, 25.25], [-1.81, 3.14, 26.68], [-1.81, 5.25, 28.12], [5.44, 1.04, 7.62], [-0.01, 6.27, 9.05], [3.63, 2.09, 10.49], [5.44, 1.05, 13.5], [3.63, 0.0, 14.93], [3.63, 2.1, 16.37], [5.44, 1.05, 19.38], [3.63, 0.0, 20.82], [3.63, 2.1, 22.25], [5.45, 1.05, 25.24], [3.63, 0.0, 26.68], [3.63, 2.09, 28.13], [3.63, 4.18, 7.62], [1.81, 3.13, 9.05], [1.81, 5.23, 10.49], [3.63, 4.19, 13.5], [1.81, 3.14, 14.93], [1.81, 5.24, 16.37], [3.63, 4.19, 19.38], [1.81, 3.14, 20.82], [1.81, 5.24, 22.25], [3.64, 4.19, 25.24], [1.82, 3.14, 26.68], [1.82, 5.23, 28.11], [-1.17, 6.01, 56.41], [1.25, 1.82, 54.68], [3.67, 1.82, 52.64], [-1.17, 6.01, 50.96], [1.25, 1.82, 49.24], [3.67, 6.02, 47.2], [-1.17, 6.01, 45.47], [1.25, 1.82, 42.45], [3.67, 1.82, 40.72], [-1.17, 6.01, 38.68], [1.25, 1.82, 36.97], [3.67, 6.01, 35.28], [-1.17, 6.01, 33.24], [1.26, 1.82, 31.51], [6.09, 1.82, 56.41], [4.88, 3.92, 54.68], [0.04, 3.92, 52.64], [6.09, 1.82, 50.96], [4.88, 3.92, 49.24], [3.67, 1.82, 47.2], [6.09, 1.82, 45.47], [4.88, 3.92, 42.45], [0.04, 3.92, 40.72], [6.09, 1.82, 38.68], [4.88, 3.92, 36.97], [3.67, 1.82, 35.27], [6.09, 1.83, 33.23], [4.88, 3.91, 31.51], [2.46, 3.92, 56.41], [1.25, 6.02, 54.68], [3.67, 6.01, 52.64], [2.46, 3.92, 50.96], [1.25, 6.01, 49.24], [0.04, 3.92, 47.2], [2.46, 3.92, 45.47], [1.25, 6.01, 42.45], [3.67, 6.01, 40.72], [2.46, 3.92, 38.68], [1.25, 6.01, 36.97], [0.04, 3.92, 35.29], [2.46, 3.92, 33.23], [1.24, 6.03, 31.52]], "largest_force_eV_per_A": 0.012}, "notes_on_the_results": {"warnings": ["Spin–orbit coupling may close or invert GeSb₂Te₄'s gap, so its edges may be out by a few tenths of an eV.", "In r²SCAN's narrower gaps the two crystals' bands overlap, so charge that passes between them may make the offsets too small.", "The comparison with measurements had no search of the whole zone, and took every spin–orbit shift from r²SCAN, so it doesn't test how the edges of GeSb₂Te₄ are found here."]}, "run_times": ["structure search with the learned potential PET-MAD and D3 (90 atoms): 126 s on 16 vCPUs (AMD EPYC).", "r²SCAN+rVV10 potentials and edges of a bulk crystal in our DFT code, 2 runs (3 to 7 atoms): 5 to 18 s each on 16 vCPUs (AMD EPYC, Intel Xeon).", "HSE06 band edges of a bulk crystal in our DFT code, 2 runs (3 to 7 atoms): 8 to 31 s each on 16 vCPUs (AMD EPYC).", "r²SCAN+rVV10 relaxation of a slab in our DFT code, 3 runs (42 to 90 atoms): 23 to 317 s each on 16 vCPUs (AMD EPYC, Intel Xeon).", "r²SCAN+rVV10 single point of a slab in our DFT code, 3 runs (42 to 90 atoms): 16 to 356 s each on 16 vCPUs (AMD EPYC, Intel Xeon).", "HSE06 band edges of HfS₂, at listed points and over the zone, in our DFT code (3 atoms): 14 s on 16 vCPUs (AMD EPYC).", "HSE06 band edges of GeSb₂Te₄, at listed points and over the zone, in our DFT code (7 atoms): 35 s on 16 vCPUs (Intel Xeon).", "HSE06 band edges of GeSb₂Te₄ over the zone, without and with spin–orbit coupling, each started from r²SCAN, in our DFT code (7 atoms): 131 s on 16 vCPUs (Intel Xeon)."]}